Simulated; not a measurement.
{"series": "Diffusion of the Cu interstitial along interfaces of CuAl2 (θ phase)", "what_changes": "the liner or cap", "about": "These values are gathered from the members' own records, and the series may have further members that aren't given here. A pair of members is compared in the methods that have both. The methods disagree on it if two put it in opposite orders, each by more than any stated margin, and it's otherwise too close to tell if one is within that margin. Signs are counted likewise. A percentage is null where the mean size is within the margin. Agreement between methods doesn't show that they're right.", "quantities": [{"quantity": "migration barrier in the easiest direction, in eV", "methods_and_checks": [{"for": ["coincidence interface of Al-terminated θ-CuAl2(001) with N-terminated WC-type TaN(0001)", "coincidence interface of Al-terminated θ-CuAl2(001) with O-terminated α-quartz SiO2(0001)", "coincidence interface of Al-terminated θ-CuAl2(001) with Ta-terminated WC-type TaN(0001)", "coincidence interface of Al-terminated θ-CuAl2(001) with Ti(0001)", "coincidence interface of Al-terminated θ-CuAl2(001) with TiN(001)"], "about": "r²SCAN forms and saddles in the DFT code, from a learned potential's search, with the other methods as single points on those structures, scaled to their own lattices. They're at 0 K, with one defect in a small periodic cell. Each migration barrier counts from the lowest state in its own cell, so an interface that binds the mover can have a higher one than the crystal and still carry more. A migration barrier leaves out the cost of forming the defect. Antisites weren't sought beside a guest, while one of the host's own defects stands for any small group that was found with that atom less or more. Guests weren't tried inside the liner or cap. This sort missed its lab check, of activation energies along wires' interfaces. Differences between liners or caps were off by 0.39 eV, or 128% of their measured size. Real liners and caps are often amorphous, and ours are crystals."}, {"for": ["coincidence interface of Al-terminated θ-CuAl2(001) with hcp Co(0001)"], "about": "Each migration barrier counts from the lowest state in its own cell, so an interface that binds the mover can have a higher one than the crystal and still carry more. A migration barrier leaves out the cost of forming the defect. Antisites weren't sought beside a guest, while one of the host's own defects stands for any small group that was found with that atom less or more. Guests weren't tried inside the liner or cap. This sort missed its lab check, of activation energies along wires' interfaces. Differences between liners or caps were off by 0.39 eV, or 128% of their measured size. Real liners and caps are often amorphous, and ours are crystals."}, {"for": ["coincidence interface of Al-terminated θ-CuAl2(001) with two sheets of graphene"], "about": "r²SCAN+rVV10 forms and saddles in the DFT code, from a learned potential's search, with the other methods as single points on those structures, scaled to their own lattices. They're at 0 K, with one defect in a small periodic cell. Each migration barrier counts from the lowest state in its own cell, so an interface that binds the mover can have a higher one than the crystal and still carry more. A migration barrier leaves out the cost of forming the defect. Antisites weren't sought beside a guest, while one of the host's own defects stands for any small group that was found with that atom less or more. Guests weren't tried inside the liner or cap. This sort missed its lab check, of activation energies along wires' interfaces. Differences between liners or caps were off by 0.39 eV, or 128% of their measured size. Real liners and caps are often amorphous, and ours are crystals."}], "members": [{"member": "coincidence interface of Al-terminated θ-CuAl2(001) with N-terminated WC-type TaN(0001)", "note": "The clean interface already has Cu on or near sites of the crystal's Al (2.6 to 3.2 Å from the plane) and Al on a site of the crystal's Cu (3.6 Å from the plane). Sites here are named by their atoms in the clean cell. So a guest or vacancy in such an atom's place is really on the other sublattice, and its binding includes that antisite's removal, while the other element in its place restores the crystal's order.", "r²SCAN": 1.26, "PBEsol": 1.19, "RPBE": 1.08}, {"member": "coincidence interface of Al-terminated θ-CuAl2(001) with O-terminated α-quartz SiO2(0001)", "r²SCAN": 1.12, "PBEsol": 0.87, "RPBE": 1.01}, {"member": "coincidence interface of Al-terminated θ-CuAl2(001) with Ta-terminated WC-type TaN(0001)", "note": "For the Cu interstitial, at the interface: its route along [010] passes a form with an atom on another element's site, and such routes weren't sought systematically. For the Cu interstitial, at the interface: its highest hop along [010] moves 5 atoms at once, by 8.9 Å in all, in a cell only 8.5 Å wide, so its barrier may depend on that width. Unlike atoms of the wire have changed places beside the clean interface, so some may lie on the other element's sites. Sites here are named by their atoms in the clean cell. So a guest or vacancy in such an atom's place is really on the other sublattice, and its binding includes that antisite's removal, while the other element in its place restores the crystal's order.", "r²SCAN": 1.0, "PBEsol": 0.96, "RPBE": 0.84}, {"member": "coincidence interface of Al-terminated θ-CuAl2(001) with Ti(0001)", "note": "For the Cu interstitial, at the interface: in this narrow cell it can travel through its periodic image, by a closed row of displaced atoms or by leaving a part of itself behind, which is no lone defect's route. Such forms, and the hops whose proposed paths do so, were set aside. For the Cu interstitial, at the interface: its route along [010] passes a form with an atom on another element's site, and such routes weren't sought systematically. For the Cu interstitial, at the interface: in r²SCAN, the cell without the defect is magnetic, which may be an artefact. For the Cu interstitial, at the interface: the final single point at its lowest form is magnetic, which lowers it by 0.11 eV in r²SCAN, and it wasn't relaxed in that state. For the Cu interstitial, at the interface: the final single point at its highest point along [010] is magnetic, which lowers it by 0.14 eV in r²SCAN, and it wasn't relaxed in that state.", "r²SCAN": 1.73, "PBEsol": 1.58, "RPBE": 1.51}, {"member": "coincidence interface of Al-terminated θ-CuAl2(001) with TiN(001)", "r²SCAN": 1.78, "PBEsol": 1.7, "RPBE": 1.47}, {"member": "coincidence interface of Al-terminated θ-CuAl2(001) with hcp Co(0001)"}, {"member": "coincidence interface of Al-terminated θ-CuAl2(001) with two sheets of graphene", "note": "For the Cu interstitial, at the interface: in RPBE+D4, the program warns that its dispersion energy in the cell without the defect may not compare with other structures'. For the Cu interstitial, at the interface: in RPBE+D4, the program warns that its dispersion energy at its lowest form may not compare with other structures'. For the Cu interstitial, at the interface: in RPBE+D4, the program warns that its dispersion energy at its highest point along [010] may not compare with other structures'.", "r²SCAN+rVV10": 0.42, "rev-vdW-DF2": 0.4, "RPBE+D4": 0.45}]}, {"quantity": "segregation energy of the lowest state, in eV (negative where it's bound)"}, {"quantity": "migration barrier in the easiest direction less the perfect crystal's, in eV", "methods_and_checks": [{"for": ["coincidence interface of Al-terminated θ-CuAl2(001) with N-terminated WC-type TaN(0001)", "coincidence interface of Al-terminated θ-CuAl2(001) with O-terminated α-quartz SiO2(0001)", "coincidence interface of Al-terminated θ-CuAl2(001) with Ta-terminated WC-type TaN(0001)", "coincidence interface of Al-terminated θ-CuAl2(001) with Ti(0001)", "coincidence interface of Al-terminated θ-CuAl2(001) with TiN(001)"], "about": "r²SCAN forms and saddles in the DFT code, from a learned potential's search, with the other methods as single points on those structures, scaled to their own lattices. They're at 0 K, with one defect in a small periodic cell. Each migration barrier counts from the lowest state in its own cell, so an interface that binds the mover can have a higher one than the crystal and still carry more. A migration barrier leaves out the cost of forming the defect. Antisites weren't sought beside a guest, while one of the host's own defects stands for any small group that was found with that atom less or more. Guests weren't tried inside the liner or cap. This sort missed its lab check, of activation energies along wires' interfaces. Differences between liners or caps were off by 0.39 eV, or 128% of their measured size. Real liners and caps are often amorphous, and ours are crystals."}, {"for": ["coincidence interface of Al-terminated θ-CuAl2(001) with hcp Co(0001)"], "about": "Each migration barrier counts from the lowest state in its own cell, so an interface that binds the mover can have a higher one than the crystal and still carry more. A migration barrier leaves out the cost of forming the defect. Antisites weren't sought beside a guest, while one of the host's own defects stands for any small group that was found with that atom less or more. Guests weren't tried inside the liner or cap. This sort missed its lab check, of activation energies along wires' interfaces. Differences between liners or caps were off by 0.39 eV, or 128% of their measured size. Real liners and caps are often amorphous, and ours are crystals."}, {"for": ["coincidence interface of Al-terminated θ-CuAl2(001) with two sheets of graphene"], "about": "r²SCAN+rVV10 forms and saddles in the DFT code, from a learned potential's search, with the other methods as single points on those structures, scaled to their own lattices. They're at 0 K, with one defect in a small periodic cell. Each migration barrier counts from the lowest state in its own cell, so an interface that binds the mover can have a higher one than the crystal and still carry more. A migration barrier leaves out the cost of forming the defect. Antisites weren't sought beside a guest, while one of the host's own defects stands for any small group that was found with that atom less or more. Guests weren't tried inside the liner or cap. This sort missed its lab check, of activation energies along wires' interfaces. Differences between liners or caps were off by 0.39 eV, or 128% of their measured size. Real liners and caps are often amorphous, and ours are crystals."}], "members": [{"member": "coincidence interface of Al-terminated θ-CuAl2(001) with N-terminated WC-type TaN(0001)", "note": "The clean interface already has Cu on or near sites of the crystal's Al (2.6 to 3.2 Å from the plane) and Al on a site of the crystal's Cu (3.6 Å from the plane). Sites here are named by their atoms in the clean cell. So a guest or vacancy in such an atom's place is really on the other sublattice, and its binding includes that antisite's removal, while the other element in its place restores the crystal's order.", "r²SCAN": 0.52, "PBEsol": 0.51, "RPBE": 0.48}, {"member": "coincidence interface of Al-terminated θ-CuAl2(001) with O-terminated α-quartz SiO2(0001)", "r²SCAN": 0.37, "PBEsol": 0.2, "RPBE": 0.41}, {"member": "coincidence interface of Al-terminated θ-CuAl2(001) with Ta-terminated WC-type TaN(0001)", "note": "For the Cu interstitial, at the interface: its route along [010] passes a form with an atom on another element's site, and such routes weren't sought systematically. For the Cu interstitial, at the interface: its highest hop along [010] moves 5 atoms at once, by 8.9 Å in all, in a cell only 8.5 Å wide, so its barrier may depend on that width. Unlike atoms of the wire have changed places beside the clean interface, so some may lie on the other element's sites. Sites here are named by their atoms in the clean cell. So a guest or vacancy in such an atom's place is really on the other sublattice, and its binding includes that antisite's removal, while the other element in its place restores the crystal's order.", "r²SCAN": 0.26, "PBEsol": 0.29, "RPBE": 0.24}, {"member": "coincidence interface of Al-terminated θ-CuAl2(001) with Ti(0001)", "note": "For the Cu interstitial, at the interface: in this narrow cell it can travel through its periodic image, by a closed row of displaced atoms or by leaving a part of itself behind, which is no lone defect's route. Such forms, and the hops whose proposed paths do so, were set aside. For the Cu interstitial, at the interface: its route along [010] passes a form with an atom on another element's site, and such routes weren't sought systematically. For the Cu interstitial, at the interface: in r²SCAN, the cell without the defect is magnetic, which may be an artefact. For the Cu interstitial, at the interface: the final single point at its lowest form is magnetic, which lowers it by 0.11 eV in r²SCAN, and it wasn't relaxed in that state. For the Cu interstitial, at the interface: the final single point at its highest point along [010] is magnetic, which lowers it by 0.14 eV in r²SCAN, and it wasn't relaxed in that state.", "r²SCAN": 0.99, "PBEsol": 0.9, "RPBE": 0.91}, {"member": "coincidence interface of Al-terminated θ-CuAl2(001) with TiN(001)", "r²SCAN": 1.04, "PBEsol": 1.03, "RPBE": 0.87}, {"member": "coincidence interface of Al-terminated θ-CuAl2(001) with hcp Co(0001)"}, {"member": "coincidence interface of Al-terminated θ-CuAl2(001) with two sheets of graphene", "note": "For the Cu interstitial, at the interface: in RPBE+D4, the program warns that its dispersion energy in the cell without the defect may not compare with other structures'. For the Cu interstitial, at the interface: in RPBE+D4, the program warns that its dispersion energy at its lowest form may not compare with other structures'. For the Cu interstitial, at the interface: in RPBE+D4, the program warns that its dispersion energy at its highest point along [010] may not compare with other structures'.", "r²SCAN+rVV10": -0.34, "rev-vdW-DF2": -0.19, "RPBE+D4": -0.23}]}, {"quantity": "activation energy of that mover's dilute flux in the easiest direction less the perfect crystal's, in eV (with the segregation energy counted)"}]}